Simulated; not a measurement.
{"series": "Au in conducting carbides, between the sites", "what_changes": "the host", "about": "These values are gathered from the members' own records, and the series may have further members that aren't given here. A pair of members is compared in the methods that have both. The methods disagree on it if two put it in opposite orders, each by more than any stated margin, and it's otherwise too close to tell if one is within that margin. Signs are counted likewise. A percentage is null where the mean size is within the margin. Agreement between methods doesn't show that they're right.", "quantities": [{"quantity": "the solution energy from the guest's element, in eV", "methods_and_checks": [{"for": ["TiC", "Ti₂AlC", "Ti₃SiC₂", "V₂AlC", "ZrC", "NbC", "Mo₂C", "hexagonal MoC", "HfC", "TaC", "Ta₂AlC", "Ta₂C", "WC", "W₂C"], "about": "Calculated in the DFT code at 0 K, at r²SCAN's structures, which began from a learned potential's search. The other methods are single points. These solution energies haven't been checked against measurements."}, {"for": ["VC"], "about": "The other methods are single points. These solution energies haven't been checked against measurements."}], "members": [{"member": "TiC", "note": "In its lowest form the guest has taken a host atom's site, and pushed that atom out.", "r²SCAN": 7.66, "PBEsol": 7.41, "RPBE": 7.21, "optB86b-vdW": 7.55}, {"member": "Ti₂AlC", "r²SCAN": 0.11, "PBEsol": 0.16, "RPBE": 0.24, "optB86b-vdW": 0.19}, {"member": "Ti₃SiC₂", "r²SCAN": 1.33, "PBEsol": 1.4, "RPBE": 1.4, "optB86b-vdW": 1.54}, {"member": "VC"}, {"member": "V₂AlC", "r²SCAN": 3.06, "PBEsol": 2.95, "RPBE": 2.89, "optB86b-vdW": 2.89}, {"member": "ZrC", "note": "In its lowest form the guest has taken a host atom's site, and pushed that atom out.", "r²SCAN": 6.5, "PBEsol": 6.81, "RPBE": 6.4, "optB86b-vdW": 6.68}, {"member": "NbC", "note": "In its lowest form the guest has taken a host atom's site, and pushed that atom out. Its own record lists a doubt.", "r²SCAN": 8.62, "PBEsol": 8.37, "RPBE": 8.32, "optB86b-vdW": 8.47}, {"member": "Mo₂C", "r²SCAN": 6.67, "PBEsol": 6.89, "RPBE": 6.69, "optB86b-vdW": 6.67}, {"member": "hexagonal MoC", "note": "In its lowest form the guest has taken a host atom's site, and pushed that atom out.", "r²SCAN": 11.45, "PBEsol": 11.15, "RPBE": 11.07, "optB86b-vdW": 11.17}, {"member": "HfC", "note": "In its lowest form the guest has taken a host atom's site, and pushed that atom out.", "r²SCAN": 7.8, "PBEsol": 7.98, "RPBE": 7.49, "optB86b-vdW": 7.82}, {"member": "TaC", "note": "In its lowest form the guest has taken a host atom's site, and pushed that atom out.", "r²SCAN": 10.33, "PBEsol": 10.14, "RPBE": 9.97, "optB86b-vdW": 10.09}, {"member": "Ta₂AlC", "r²SCAN": 1.32, "PBEsol": 1.19, "RPBE": 1.37, "optB86b-vdW": 1.27}, {"member": "Ta₂C", "r²SCAN": 7.13, "PBEsol": 6.55, "RPBE": 6.74, "optB86b-vdW": 6.61}, {"member": "WC", "note": "In its lowest form the guest has taken a host atom's site, and pushed that atom out.", "r²SCAN": 13.7, "PBEsol": 13.17, "RPBE": 13.16, "optB86b-vdW": 13.25}, {"member": "W₂C", "r²SCAN": 6.03, "PBEsol": 5.92, "RPBE": 6.05, "optB86b-vdW": 5.75}]}, {"quantity": "the migration barrier as an interstitial, along the easiest direction, in eV", "methods_and_checks": [{"for": ["TiC", "Ti₂AlC", "Ti₃SiC₂", "V₂AlC", "ZrC", "NbC", "Mo₂C", "hexagonal MoC", "HfC", "TaC", "Ta₂AlC", "Ta₂C", "WC", "W₂C"], "about": "Calculated in the DFT code at 0 K, at r²SCAN's structures, which began from a learned potential's search. The other methods are single points. Interstitials' barriers in compounds haven't been checked against measurements."}, {"for": ["VC"], "about": "The other methods are single points. Interstitials' barriers in compounds haven't been checked against measurements."}], "members": [{"member": "TiC", "note": "In its lowest form the guest has taken a host atom's site, and pushed that atom out.", "r²SCAN": 4.21, "PBEsol": 4.44, "RPBE": 4.14, "optB86b-vdW": 4.24}, {"member": "Ti₂AlC", "r²SCAN": 0.31, "PBEsol": 0.28, "RPBE": 0.25, "optB86b-vdW": 0.25}, {"member": "Ti₃SiC₂", "r²SCAN": 0.09, "PBEsol": 0.1, "RPBE": 0.09, "optB86b-vdW": 0.11}, {"member": "VC"}, {"member": "V₂AlC", "r²SCAN": 0.31, "PBEsol": 0.3, "RPBE": 0.25, "optB86b-vdW": 0.25}, {"member": "ZrC", "note": "In its lowest form the guest has taken a host atom's site, and pushed that atom out.", "r²SCAN": 3.22, "PBEsol": 3.07, "RPBE": 3.18, "optB86b-vdW": 3.18}, {"member": "NbC", "note": "In its lowest form the guest has taken a host atom's site, and pushed that atom out. Its own record lists a doubt.", "r²SCAN": 3.64, "PBEsol": 4.16, "RPBE": 3.78, "optB86b-vdW": 3.91}, {"member": "Mo₂C", "r²SCAN": 0.92, "PBEsol": 0.7, "RPBE": 0.79, "optB86b-vdW": 0.68}, {"member": "hexagonal MoC", "note": "In its lowest form the guest has taken a host atom's site, and pushed that atom out.", "r²SCAN": 2.48, "PBEsol": 2.49, "RPBE": 2.33, "optB86b-vdW": 2.42}, {"member": "HfC", "note": "In its lowest form the guest has taken a host atom's site, and pushed that atom out.", "r²SCAN": 3.23, "PBEsol": 3.11, "RPBE": 3.18, "optB86b-vdW": 3.2}, {"member": "TaC", "note": "In its lowest form the guest has taken a host atom's site, and pushed that atom out.", "r²SCAN": 3.38, "PBEsol": 3.63, "RPBE": 3.4, "optB86b-vdW": 3.52}, {"member": "Ta₂AlC", "r²SCAN": 0.42, "PBEsol": 0.39, "RPBE": 0.32, "optB86b-vdW": 0.35}, {"member": "Ta₂C", "r²SCAN": 3.66, "PBEsol": 3.56, "RPBE": 3.41, "optB86b-vdW": 3.45}, {"member": "WC", "note": "In its lowest form the guest has taken a host atom's site, and pushed that atom out.", "r²SCAN": 2.64, "PBEsol": 2.55, "RPBE": 2.4, "optB86b-vdW": 2.47}, {"member": "W₂C", "r²SCAN": 1.46, "PBEsol": 1.51, "RPBE": 1.36, "optB86b-vdW": 1.48}]}]}